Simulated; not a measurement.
{"property": "nucleation of a metal on a surface: a small cluster, flat against heaped", "metal": "Ir", "atoms": 2, "substrate": "monolayer h-BN", "series": ["Ir clusters on monolayer h-BN, by the number of atoms", "Clusters of 2 atoms on monolayer h-BN, by the metal", "Clusters of 2 Ir atoms, by the substrate"], "slab": "It's one free-standing layer. Its cell has 50 atoms.", "method": "Plane-wave PAW DFT, with a dipole correction, a 2×2 k-mesh and 0.03 eV of Gaussian smearing, from which the energies are extrapolated to none. r²SCAN+rVV10 (cutoff 570 eV) chose the structures. PBEsol (510 eV) and rev-vdW-DF2 (510 eV) relaxed those again wherever they give a value, with no wider search. Each of these has its own lattice constant. HSE06+D3(BJ) (510 eV) gives single points on r²SCAN+rVV10's structures. In the DFT code each final energy had a search for lower electronic states with collinear spins, which doesn't try every magnetic order. There is no spin–orbit, zero-point or thermal term, and no vibrations were calculated. The free atom is in each method's lowest state, which needn't be the real atom's.", "search": "The learned potentials PET-MAD-S v1.6.0 and PET-OMat-S v1.0.0 (with D3) and a third one relaxed 350 random, grown and altered starts, and any that split or came within 4.3 Å of its periodic image was dropped. r²SCAN+rVV10 at 450 eV on a 1×1 k-mesh shifted off Γ began to relax 16 of their low structures, and went on with 8, of which 4 had the full settings. A potential also chose some of the relaxations' steps, but every structure here ends on DFT's own forces (at most 0.06 eV/Å, or 0.08 in the other relaxed methods). In rev-vdW-DF2 the lone adatom is a lower one, at another site or spin than the one that is printed, from a separate search for its diffusion in the same cell. The clusters had no such search, so that is left out of the agreement on the binding's sign.", "definitions": "A cluster is heaped if an atom sits on top of others, or stands over 1.2 Å above one and clearly further from the slab, so an upright one counts. Any other is called flat, and can be tilted, puckered or even three-dimensional. Either may be a saddle. One under which a bond of the slab has parted counts apart, as reacted. Reactions, alloying and defects weren't searched for. But for their difference, the energies are of the lower of flat and heaped, and a positive binding is a gain.", "known_errors": "This method missed our own marks against measurements. In r²SCAN+rVV10, dimers' binding on metals had a median error of 47% (0.09 eV; always guessing the measured median gives 34%), too strong in 6 of 14, with the right sign in 10 of 11 changes over 0.1 eV. Lone atoms' binding, nearly all on metals, had a median error of 26% (0.53 eV; always guessing the measured median gives 15%), too strong in 21 of 26, with the right sign in 48 of 62 changes over 0.1 eV. Whether the flat cluster of six is the lower gave the observed wetting in 50 of 59 pairs, and wrongly said 'wets' in 9 and 'does not wet' in 0, while guessing that metals alone are wetted gets 50. No nitride, silica or passivated face was among these. A search of twice the effort from another seed, on 25 random pairs of this sort, ended over 0.1 eV lower for 8 of 129 structures and as much higher for 1 (by at most 1.2 eV, or 11% of that one's binding against free atoms). It found 6 forms that the first hadn't, and missed 3. With a denser mesh (and a metal one layer thicker) or a wider sheet, the binding per atom of 12 clusters of four against free atoms moved by at most 0.09 eV (2%). Heaped less flat moved by at most 0.11 eV (10% of its mean size), but for one case whose new search missed the lowest heap, by 2.0 eV.", "energies_eV": {"heaped less flat, for the whole cluster (positive if flat is lower)": {"r²SCAN+rVV10": -0.47, "PBEsol": -0.2, "rev-vdW-DF2": -0.48, "HSE06+D3(BJ)": -0.49}, "binding per atom, against lone adatoms": {"r²SCAN+rVV10": 1.6, "PBEsol": 1.64, "rev-vdW-DF2": 1.65, "HSE06+D3(BJ)": 1.54}, "binding of the last atom, against a lone adatom": {"r²SCAN+rVV10": 3.21, "PBEsol": 3.27, "rev-vdW-DF2": 3.29, "HSE06+D3(BJ)": 3.08}, "energy per atom over the bulk metal": {"r²SCAN+rVV10": 4.91, "PBEsol": 5.11, "rev-vdW-DF2": 4.75}, "binding per atom, against free atoms": {"r²SCAN+rVV10": 2.66, "PBEsol": 3.27, "rev-vdW-DF2": 2.96, "HSE06+D3(BJ)": 2.32}}, "agreement_on_the_sign": {"heaped less flat, for the whole cluster (positive if flat is lower)": "all 4 methods agree", "binding per atom, against lone adatoms": "all 3 methods agree"}, "structures_in_r²SCAN+rVV10": {"surface_cell_ang": [[12.5, 0.0], [6.25, 10.82]], "flat": {"shape": "a line", "raised_atoms": 0, "distances_between_neighbours_ang": [2.31], "each_atom's_nearest_in_the_slab_ang": ["N 2.15, B 2.28", "N 2.16, B 2.29"], "heights_over_the_clean_slab's_highest_atom_but_H_ang": [2.18, 2.21], "largest_move_of_a_slab_atom_but_H_ang": 0.2, "bader_charge_e": -0.06, "atoms'_Hirshfeld_moments_muB": [0.9, 1.0], "moment_of_the_cell_muB": 2.0, "highest_filled_and_lowest_empty_level_on_the_mesh_from_the_vacuum_eV": [-4.91, -3.89], "binding_within_the_cluster_lifted_off_and_frozen_eV": 3.93, "binding_of_that_frozen_cluster_to_the_slab_eV": 0.93, "distance_to_its_periodic_image_ang": 10.2, "atoms_from_its_middle_ang": ["Ir 1.15 -0.02 -0.02", "Ir -1.15 0.02 0.02"], "nearest_slab_atoms_ang": ["N 1.27 -0.40 -2.12", "N -1.25 -0.40 -2.10", "B 1.25 1.09 -2.00", "B -1.24 1.09 -2.00", "B 0.01 -1.14 -2.13", "B 2.53 -1.13 -2.16", "B -2.52 -1.13 -2.14", "N 0.01 1.80 -2.21", "N -2.51 1.79 -2.14", "N 2.52 1.79 -2.14", "N 3.76 -0.38 -2.13", "N -3.75 -0.38 -2.12"]}, "heaped": {"shape": "a line", "raised_atoms": 1, "distances_between_neighbours_ang": [2.23], "each_atom's_nearest_in_the_slab_ang": ["B 4.00", "N 2.20, B 2.33"], "heights_over_the_clean_slab's_highest_atom_but_H_ang": [4.23, 2.32], "largest_move_of_a_slab_atom_but_H_ang": 0.23, "bader_charge_e": 0.0, "atoms'_Hirshfeld_moments_muB": [2.3, 1.5], "moment_of_the_cell_muB": 4.0, "highest_filled_and_lowest_empty_level_on_the_mesh_from_the_vacuum_eV": [-4.89, -4.04], "binding_within_the_cluster_lifted_off_and_frozen_eV": 4.08, "binding_of_that_frozen_cluster_to_the_slab_eV": 1.25, "distance_to_its_periodic_image_ang": 11.6, "atoms_from_its_middle_ang": ["Ir 0.51 -0.26 0.96", "Ir -0.51 0.26 -0.96"], "nearest_slab_atoms_ang": ["N -0.91 0.50 -3.11", "B 0.38 -0.24 -3.04", "B -2.17 -0.24 -3.20", "B -0.90 1.96 -3.20", "N 0.36 -1.68 -3.22", "N 1.62 0.50 -3.23"]}}, "states_in_HSE06+D3(BJ)": {"flat": {"moment_of_the_cell_muB": 2.0, "highest_filled_and_lowest_empty_level_on_the_mesh_from_the_vacuum_eV": [-5.28, -3.43]}, "heaped": {"moment_of_the_cell_muB": 4.0, "highest_filled_and_lowest_empty_level_on_the_mesh_from_the_vacuum_eV": [-5.38, -3.5]}, "clean slab": {"band_edges_from_the_vacuum_on_a_3x3_mesh_through_Gamma_eV": [-6.57, -0.9]}, "D3's_part_of_heaped_less_flat_which_can_jump_with_coordination_eV": 0.16}, "lone_adatom": {"binding_against_the_free_atom_eV": {"r²SCAN+rVV10": 1.06, "PBEsol": 1.63, "rev-vdW-DF2": 1.32, "HSE06+D3(BJ)": 0.78}, "in_r²SCAN+rVV10": {"each_atom's_nearest_in_the_slab_ang": ["B 2.40, B 2.42, B 2.42, N 2.46, N 2.46, N 2.46"], "heights_over_the_clean_slab's_highest_atom_but_H_ang": [1.91], "largest_move_of_a_slab_atom_but_H_ang": 0.08, "bader_charge_e": -0.05, "atoms'_Hirshfeld_moments_muB": [2.6], "moment_of_the_cell_muB": 3.0, "highest_filled_and_lowest_empty_level_on_the_mesh_from_the_vacuum_eV": [-5.12, -3.31]}}, "free_atom's_unpaired_electrons": {"r²SCAN+rVV10": 3.0, "PBEsol": 3.0, "rev-vdW-DF2": 3.0, "HSE06+D3(BJ)": 3.0}, "bulk_metal_cohesive_energy_eV": {"r²SCAN+rVV10": 7.58, "PBEsol": 8.38, "rev-vdW-DF2": 7.71}, "clean_slab_in_r²SCAN+rVV10": {"band_edges_from_the_vacuum_on_a_3x3_mesh_through_Gamma_eV": [-6.04, -0.84]}, "run_times": ["relaxations with a learned potential, and not DFT, 6 runs (51 to 52 atoms): 1 to 10 s each on one shared H100.", "search for a cluster's structures on the learned potential PET-MAD-S v1.6.0, 2 runs (51 to 52 atoms): 109 to 159 s each on 8 vCPUs (AMD EPYC).", "search for a cluster's structures on the learned potential PET-OMat-S v1.0.0, 2 runs (51 to 52 atoms): 79 to 197 s each on 8 vCPUs (AMD EPYC).", "r²SCAN+rVV10 points of a first look at a cluster, in the DFT code, 5 runs (51 to 52 atoms): 92 to 287 s each on 8 vCPUs (AMD EPYC, Intel Xeon).", "r²SCAN+rVV10 points of a first look at a cluster (first steps chosen on PET-MAD-S v1.6.0, corrected to them), in the DFT code, 4 runs (51 to 52 atoms): 80 to 192 s each on 8 vCPUs (AMD EPYC, Intel Xeon).", "r²SCAN+rVV10 points of a first look at a cluster (first steps chosen on PET-OMat-S v1.0.0, corrected to them), in the DFT code, 14 runs (51 to 52 atoms): 57 to 289 s each on 8 vCPUs (AMD EPYC, Intel Xeon).", "r²SCAN+rVV10 points that relax a cluster (first steps chosen on PET-OMat-S v1.0.0, corrected to them), in the DFT code, 9 runs (51 to 52 atoms): 58 to 902 s each on 8 vCPUs (AMD EPYC, Intel Xeon).", "r²SCAN+rVV10 points that relax a cluster, in the DFT code, 2 runs (52 atoms): 47 to 73 s each on 8 vCPUs (AMD EPYC).", "r²SCAN+rVV10 points that relax a cluster, with the search for lower states (first steps chosen on PET-OMat-S v1.0.0, corrected to them), in the DFT code, 6 runs (51 to 52 atoms): 144 to 376 s each on 16 vCPUs (AMD EPYC).", "PBEsol points that relax a cluster, with the search for lower states (first steps chosen on PET-OMat-S v1.0.0, corrected to them), in the DFT code, 3 runs (51 to 52 atoms): 169 to 646 s each on 16 vCPUs (AMD EPYC, Intel Xeon).", "rev-vdW-DF2 points that relax a cluster, with the search for lower states (first steps chosen on PET-OMat-S v1.0.0, corrected to them), in the DFT code, 3 runs (51 to 52 atoms): 102 to 143 s each on 16 vCPUs (AMD EPYC).", "HSE06+D3(BJ) single point of a cluster on its slab, with the search for lower states, in the DFT code, 2 runs (52 atoms): 1,566 to 2,760 s each on 32 vCPUs (Intel Xeon).", "r²SCAN+rVV10 single points of a cluster lifted off its slab, with the search for lower states, in the DFT code, 2 runs (2 atoms): 109 to 187 s each on 8 vCPUs (AMD EPYC).", "r²SCAN+rVV10 scan of a sheet's lattice constant in the DFT code (2 atoms): 7 s on 8 vCPUs (AMD EPYC).", "r²SCAN+rVV10 relaxation of a clean slab (50 atoms): 45 s on 16 vCPUs (AMD EPYC).", "test of whether clusters break a slab's bonds, on the learned potential PET-MAD-S v1.6.0 (54 atoms): 160 s on 4 vCPUs (AMD EPYC).", "test of whether clusters break a slab's bonds, on the learned potential PET-OMat-S v1.0.0 (54 atoms): 134 s on 4 vCPUs (AMD EPYC).", "drawing of a cluster's random starts, 14 runs (51 to 56 atoms): 2 to 4 s each on 4 vCPUs (AMD EPYC).", "r²SCAN+rVV10 points that relax a cluster (first steps chosen on PET-MAD-S v1.6.0, corrected to them), in the DFT code (51 atoms): 90 s on 8 vCPUs (AMD EPYC).", "PBEsol scan of a sheet's lattice constant in the DFT code (2 atoms): 7 s on 8 vCPUs (AMD EPYC).", "PBEsol relaxation of a clean slab, 2 runs (50 atoms): 6 to 28 s each on 16 vCPUs (AMD EPYC).", "rev-vdW-DF2 scan of a sheet's lattice constant in the DFT code (2 atoms): 8 s on 8 vCPUs (AMD EPYC).", "rev-vdW-DF2 relaxation of a clean slab, 2 runs (50 atoms): 8 to 46 s each on 16 vCPUs (AMD EPYC).", "HSE06+D3(BJ) single point of a cluster on its slab, with the search for lower states, in the DFT code (51 atoms): 18 s on one H200.", "r²SCAN+rVV10 single point of a clean slab, with the search for lower states, in the DFT code (50 atoms): 37 s on 16 vCPUs (AMD EPYC).", "r²SCAN+rVV10 states of a free atom in the DFT code (1 atoms): 242 s on 8 vCPUs (AMD EPYC).", "r²SCAN+rVV10 relaxation of a bulk metal in the DFT code (1 atoms): 12 s on 8 vCPUs (AMD EPYC).", "r²SCAN+rVV10 single point of a clean slab, for its band edges, in the DFT code (50 atoms): 10 s on one H200.", "PBEsol single point of a clean slab, with the search for lower states, in the DFT code (50 atoms): 32 s on 16 vCPUs (AMD EPYC).", "PBEsol states of a free atom in the DFT code (1 atoms): 33 s on 8 vCPUs (AMD EPYC).", "PBEsol relaxation of a bulk metal in the DFT code (1 atoms): 8 s on 8 vCPUs (AMD EPYC).", "rev-vdW-DF2 single point of a clean slab, with the search for lower states, in the DFT code (50 atoms): 36 s on 16 vCPUs (AMD EPYC).", "rev-vdW-DF2 states of a free atom in the DFT code (1 atoms): 81 s on 8 vCPUs (AMD EPYC).", "rev-vdW-DF2 relaxation of a bulk metal in the DFT code (1 atoms): 10 s on 8 vCPUs (AMD EPYC).", "HSE06+D3(BJ) single point of a clean slab, with the search for lower states, in the DFT code (50 atoms): 21 s on one H100.", "HSE06+D3(BJ) states of a free atom in the DFT code (1 atoms): 86 s on 8 vCPUs (AMD EPYC).", "HSE06+D3(BJ) single point of a clean slab, for its band edges, in the DFT code (50 atoms): 11 s on one H200."]}